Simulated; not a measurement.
{"material": "P6₃/mmc MoS₂(0001) on F-43m CdSe(111)A", "family": "junctions of semiconductors and insulators", "design": {"substrate": "CdSe F-43m", "film": "MoS2", "fit": 1}, "method": "One abrupt interface between two stoichiometric slabs in vacuum, at 0 K, with the film strained to the substrate. Indices are on the axes of each space group's standard setting. Each crystal was relaxed beforehand in r²SCAN+rVV10 in VASP. The learned potential PET-MAD ranked its faces and endings, and with D3 chose the arrangement, and but for magnetic metals and some other magnets set the film's thinning and inner displacements and each slab's far face, which DFT holds as they are. r²SCAN+rVV10 in our DFT code (PAW, 480 eV, dipole correction) relaxed up to 6 Å on each side of the interface, and the same atoms of each slab alone, for up to three pairs of endings. The values are those of the pair with the highest work of separation less the cost of its two cuts, which is the potential's less what the bare slabs gain in DFT. Band edges are those of the unstrained bulk crystals in HSE06, plus any spin–orbit shift from r²SCAN in VASP, lined up by the atoms' potentials in each slab's middle, and followed to the interface along any field there.", "check_against_measurements": {"summary": "The valence offsets were compared with published measurements on 103 pairs, whatever face was measured, and the conduction offsets on 40, many of them derived from measured gaps. They were 0.91 and 0.93 eV off (root mean square). Half of the valence offsets were within 0.38 eV, but 19 missed by over 1 eV, and the worst by 3.9 eV. Sorted afterwards, those with a face that is said to be made neutral by a partly filled plane, or with a warning of a field, did no better than predicting no change, and those with a gap of over 6 eV were about 1.2 eV off. The work and the dipole are unchecked. About a fifth of the library was added after this comparison: most of its magnets, ordered alloys and semimetals, every crystal of over 24 atoms, and those with Pr, Nd or a noble gas.", "properties": {"valence offset": {"bar": "missed, with a mean error in a change of 0.92 eV, against a bar of 0.35 and 1.76 for predicting no change", "least_change_taken_as_resolved": "0.95 eV"}, "conduction offset": {"bar": "missed, with a mean error in a change of 0.70 eV, against a bar of 0.35 and 1.42 for predicting no change", "least_change_taken_as_resolved": "0.95 eV"}}}, "known_limit": "Our DFT code often warns that a k-mesh, which is shifted off Γ, lacks the crystal's symmetry. For 107 bulk crystals with that warning, the HSE06 gaps were within 0.1 eV of VASP's. Its effect on the slabs is untested.", "warnings": ["Nothing tests how far the two crystals would react in time, or whether this interface could be grown. Other faces, endings or oxygen contents can give very different values."], "caution": "Some of these results are doubtful; see the notes after them.", "substrate": {"formula": "CdSe", "space_group": "F-43m", "lattice_lengths_A": [6.111, 6.111, 6.111], "face": "(111)A", "cells_in_the_ending": 4, "outer_planes_before_relaxing": "Cd₃, Se₄ at 0.9 Å", "on_the_relaxed_bare_face": "each element's outermost atom lies at a depth of 0.0 Å for Cd and 0.0 Å for Se", "hse06_gap_eV": 1.39, "r2scan_rvv10_gap_without_spin_orbit_coupling_eV": 1.01, "spin_orbit_coupling_included": true, "bare_ionisation_energy_eV": 5.53, "bare_electron_affinity_eV": 4.14}, "film": {"formula": "MoS2", "space_group": "P6_3/mmc", "lattice_lengths_A": [3.175, 3.175, 12.402], "face": "(0001)", "cells_in_the_ending": 1, "outer_planes_before_relaxing": "S, Mo at 1.6 Å", "on_the_relaxed_bare_face": "each element's outermost atom lies at a depth of 0.0 Å for S and 1.5 Å for Mo", "note": "The lattice lengths are the unstrained crystal's, and the bare levels the strained film's.", "hse06_gap_eV": 1.45, "r2scan_rvv10_gap_without_spin_orbit_coupling_eV": 1.01, "spin_orbit_coupling_included": true, "bare_ionisation_energy_eV": 5.87, "bare_electron_affinity_eV": 4.42}, "fit": "7 cells of MoS₂(0001) on 4 of CdSe(111)A, with [1-540] along [10-1], in 64.7 Å² and 140 atoms; the film is strained by +2.9% and +2.9% in the plane and −1.0% along its normal", "values": {"valence_offset_eV": -0.46, "conduction_offset_eV": -0.4, "work_of_separation_J_per_m2": 0.33, "shortest_distance_across_A": 3.11, "interface_dipole_eV": -0.11, "alignment": "staggered (type II), with the lower conduction edge in MoS₂ and the higher valence edge in CdSe"}, "standard_errors": {}, "definitions": {"valence_offset_eV": "The film's valence edge less the substrate's.", "conduction_offset_eV": "The film's conduction edge less the substrate's.", "work_of_separation_J_per_m2": "The energy to part the interface into two relaxed slabs, with the film still strained.", "shortest_distance_across_A": "The shortest distance between an atom of the substrate and one of the film.", "interface_dipole_eV": "How far joining raises the film's levels against the substrate's, from where a common vacuum level puts them."}, "search": ["the learned potential PET-MAD, with D3's dispersion, relaxed 32 placings of 2 pairs of endings, and has a work of separation of 0.36 J/m² for this one", "CdSe(111)A is made neutral by a partly filled outer plane, and ends, before relaxing and in 4 cells of its face, in Cd₃, Se₄ at 0.9 Å", "MoS₂ ends, before relaxing and in one cell of its face, in S, Mo at 1.6 Å"], "other_endings": ["in the same DFT with CdSe ending in Se, Cd₄ at 2.6 Å, which ranks 0.34 J/m² behind: valence offset +0.56 eV, conduction offset +0.62 eV, dipole +0.28 eV and work of separation 0.10 J/m², with a bare ionisation energy of 6.15 eV for CdSe and S–Se nearest across (its joined cell's furthest atom, of Se, moved 2.89 Å; less sure, for a rearranged joined cell and a rearranged bare slab)"], "bonding": "shortest distance across 3.11 Å (S–Cd, the film's atom first); contacts within 1.17 times their covalent radii and 0.7 Å of both atoms' shortest: none", "structure": {"cell_A": [[8.642, 0.0, 0.0], [-4.321, 7.484, 0.0], [0.0, 0.0, 60.48]], "symbols": "Cd Se Se Se Se Cd Cd Cd Cd Se Se Se Se Cd Cd Cd Cd Se Se Se Se Cd Cd Cd Cd Se Se Se Se Cd Cd Cd Cd Se Se Se Se Cd Cd Cd Cd Se Se Se Se Cd Cd Cd Cd Se Se Se Se Cd Cd Cd S Mo S S Mo S S Mo S S Mo S S Mo S S Mo S S Mo S S Mo S S Mo S S Mo S S Mo S S Mo S S Mo S S Mo S S Mo S S Mo S S Mo S S Mo S S Mo S S Mo S S Mo S S Mo S S Mo S S Mo S S Mo S S Mo S S Mo S S Mo S", "substrate_atoms": 56, "positions_from_the_learned_potential_A": [[6.51, 1.25, 6.78], [2.17, 6.33, 7.8], [4.42, 2.44, 7.8], [-2.16, 6.24, 7.59], [-0.07, 2.45, 7.82], [-4.14, 7.38, 8.78], [-2.15, 3.95, 8.78], [-0.17, 7.38, 8.78], [2.19, 3.74, 8.49], [-4.32, 7.48, 11.4], [-2.16, 3.75, 11.4], [-0.0, 7.48, 11.4], [2.16, 3.74, 11.2], [2.16, 1.25, 12.22], [0.0, 4.99, 12.22], [6.48, 1.25, 12.22], [4.32, 4.99, 12.22], [2.16, 1.25, 14.86], [0.0, 4.99, 14.86], [6.48, 1.25, 14.86], [4.32, 4.99, 14.86], [4.32, 2.49, 15.75], [2.16, 6.24, 15.75], [0.0, 2.49, 15.75], [-2.16, 6.24, 15.75], [4.32, 2.49, 18.39], [2.16, 6.24, 18.39], [0.0, 2.49, 18.39], [-2.16, 6.24, 18.39], [-2.16, 3.74, 19.27], [0.0, -0.0, 19.27], [2.16, 3.74, 19.27], [-0.0, 7.48, 19.27], [-2.16, 3.74, 21.92], [0.0, -0.0, 21.92], [2.16, 3.74, 21.92], [-0.0, 7.48, 21.92], [0.0, 4.99, 22.8], [2.16, 1.25, 22.8], [4.32, 4.99, 22.8], [6.48, 1.25, 22.8], [-0.01, 4.94, 25.46], [2.16, 1.2, 25.42], [4.31, 4.95, 25.42], [6.48, 1.2, 25.43], [2.16, 6.2, 26.37], [4.32, 2.46, 26.29], [-2.19, 6.2, 26.36], [0.01, 2.43, 26.37], [2.37, 6.3, 28.99], [4.31, 2.43, 28.94], [-2.39, 6.27, 28.99], [0.02, 2.16, 28.99], [-1.99, 3.74, 29.19], [-0.02, 7.22, 29.21], [2.0, 3.78, 29.26], [1.34, 5.89, 53.7], [1.96, 4.11, 52.17], [1.34, 5.89, 50.64], [1.95, 4.1, 47.6], [1.34, 5.89, 46.07], [1.95, 4.11, 44.54], [1.33, 5.86, 41.46], [1.95, 4.08, 39.92], [1.33, 5.86, 38.39], [1.94, 4.12, 35.36], [1.33, 5.91, 33.84], [1.95, 4.11, 32.31], [3.19, 0.54, 53.7], [-0.51, 6.24, 52.17], [3.19, 0.54, 50.64], [-0.52, 6.24, 47.6], [3.19, 0.54, 46.07], [-0.52, 6.24, 44.54], [3.18, 0.52, 41.46], [-0.52, 6.22, 39.92], [3.18, 0.52, 38.39], [-0.52, 6.26, 35.37], [3.17, 0.55, 33.85], [-0.52, 6.26, 32.32], [-1.75, 4.82, 53.7], [-1.13, 3.04, 52.17], [-1.75, 4.82, 50.64], [-1.13, 3.04, 47.6], [-1.75, 4.82, 46.07], [-1.13, 3.04, 44.54], [-1.76, 4.79, 41.46], [-1.14, 3.01, 39.92], [-1.76, 4.79, 38.39], [-1.14, 3.05, 35.38], [-1.77, 4.83, 33.84], [-1.17, 3.05, 32.32], [0.72, 2.68, 53.7], [1.34, 0.9, 52.17], [0.72, 2.68, 50.64], [1.34, 0.9, 47.6], [0.72, 2.68, 46.07], [1.34, 0.9, 44.54], [0.71, 2.66, 41.46], [1.33, 0.87, 39.92], [0.71, 2.66, 38.39], [1.32, 0.91, 35.38], [0.7, 2.68, 33.83], [1.33, 0.9, 32.31], [4.42, 6.96, 53.7], [5.04, 5.18, 52.17], [4.42, 6.96, 50.64], [5.04, 5.17, 47.6], [4.42, 6.96, 46.07], [5.04, 5.18, 44.54], [4.42, 6.93, 41.46], [5.03, 5.15, 39.92], [4.42, 6.93, 38.39], [5.03, 5.19, 35.38], [4.41, 6.97, 33.84], [5.02, 5.18, 32.31], [3.81, 3.75, 53.7], [4.42, 1.97, 52.17], [3.81, 3.75, 50.64], [4.42, 1.97, 47.6], [3.81, 3.75, 46.07], [4.42, 1.97, 44.54], [3.8, 3.72, 41.46], [4.42, 1.94, 39.92], [3.8, 3.73, 38.39], [4.41, 1.98, 35.39], [3.8, 3.76, 33.85], [4.41, 1.97, 32.33], [6.28, 1.61, 53.7], [2.57, 7.31, 52.17], [6.28, 1.61, 50.64], [2.57, 7.31, 47.6], [6.27, 1.61, 46.07], [2.57, 7.31, 44.54], [6.27, 1.59, 41.46], [2.56, 7.29, 39.92], [6.27, 1.59, 38.39], [2.56, 7.32, 35.38], [6.26, 1.62, 33.86], [2.57, 7.34, 32.32]], "relaxed_positions_A": [[6.51, 1.25, 6.78], [2.17, 6.33, 7.8], [4.42, 2.44, 7.8], [-2.16, 6.24, 7.59], [-0.07, 2.45, 7.82], [-4.14, 7.38, 8.78], [-2.15, 3.95, 8.78], [-0.17, 7.38, 8.78], [2.19, 3.74, 8.49], [-4.32, 7.48, 11.4], [-2.16, 3.75, 11.4], [-0.0, 7.48, 11.4], [2.16, 3.74, 11.2], [2.16, 1.25, 12.22], [0.0, 4.99, 12.22], [6.48, 1.25, 12.22], [4.32, 4.99, 12.22], [2.16, 1.25, 14.86], [0.0, 4.99, 14.86], [6.48, 1.25, 14.86], [4.32, 4.99, 14.86], [4.32, 2.49, 15.75], [2.16, 6.24, 15.75], [0.0, 2.49, 15.75], [-2.16, 6.24, 15.75], [4.32, 2.49, 18.39], [2.16, 6.24, 18.39], [0.0, 2.49, 18.39], [-2.16, 6.24, 18.39], [-2.16, 3.74, 19.27], [0.0, 0.0, 19.27], [2.16, 3.74, 19.27], [0.0, 7.48, 19.27], [-2.16, 3.74, 21.92], [0.0, 0.0, 21.92], [2.16, 3.74, 21.92], [0.0, 7.48, 21.92], [0.0, 4.99, 22.8], [2.16, 1.25, 22.8], [4.32, 4.99, 22.8], [6.48, 1.25, 22.8], [-0.02, 4.95, 25.48], [2.16, 1.2, 25.44], [4.31, 4.96, 25.44], [6.49, 1.21, 25.44], [2.16, 6.2, 26.36], [4.32, 2.46, 26.27], [-2.19, 6.21, 26.37], [0.01, 2.43, 26.36], [2.36, 6.3, 29.0], [4.32, 2.44, 28.94], [-2.41, 6.3, 29.02], [0.02, 2.17, 29.0], [-1.99, 3.76, 29.15], [-0.02, 7.24, 29.16], [2.01, 3.77, 29.21], [1.33, 5.91, 53.78], [1.95, 4.13, 52.25], [1.33, 5.91, 50.71], [1.95, 4.13, 47.68], [1.33, 5.91, 46.15], [1.95, 4.13, 44.61], [1.32, 5.89, 41.53], [1.94, 4.11, 40.0], [1.33, 5.89, 38.47], [1.94, 4.12, 35.36], [1.33, 5.9, 33.84], [1.95, 4.11, 32.31], [3.18, 0.57, 53.78], [-0.52, 6.27, 52.25], [3.18, 0.57, 50.71], [-0.52, 6.27, 47.68], [3.18, 0.57, 46.15], [-0.52, 6.27, 44.61], [3.18, 0.54, 41.53], [-0.53, 6.24, 40.0], [3.18, 0.54, 38.47], [-0.52, 6.26, 35.37], [3.18, 0.56, 33.85], [-0.52, 6.26, 32.31], [-1.75, 4.84, 53.78], [-1.14, 3.06, 52.25], [-1.75, 4.84, 50.71], [-1.14, 3.06, 47.68], [-1.76, 4.84, 46.15], [-1.14, 3.06, 44.61], [-1.76, 4.82, 41.53], [-1.14, 3.04, 40.0], [-1.76, 4.82, 38.47], [-1.14, 3.06, 35.37], [-1.76, 4.84, 33.84], [-1.16, 3.05, 32.32], [0.72, 2.7, 53.78], [1.33, 0.92, 52.25], [0.72, 2.71, 50.71], [1.33, 0.92, 47.68], [0.71, 2.7, 46.15], [1.33, 0.92, 44.61], [0.71, 2.68, 41.53], [1.32, 0.9, 40.0], [0.71, 2.68, 38.47], [1.32, 0.91, 35.37], [0.7, 2.69, 33.83], [1.33, 0.91, 32.31], [4.42, 6.98, 53.78], [5.04, 5.2, 52.25], [4.42, 6.98, 50.71], [5.03, 5.2, 47.68], [4.42, 6.98, 46.15], [5.03, 5.2, 44.61], [4.41, 6.96, 41.53], [5.03, 5.18, 40.0], [4.41, 6.96, 38.47], [5.03, 5.19, 35.37], [4.41, 6.97, 33.84], [5.02, 5.18, 32.31], [3.8, 3.77, 53.78], [4.42, 1.99, 52.25], [3.8, 3.78, 50.71], [4.42, 1.99, 47.68], [3.8, 3.77, 46.15], [4.42, 1.99, 44.61], [3.79, 3.75, 41.53], [4.41, 1.97, 40.0], [3.79, 3.75, 38.47], [4.41, 1.98, 35.38], [3.8, 3.76, 33.84], [4.42, 1.97, 32.34], [6.27, 1.64, 53.78], [2.57, 7.34, 52.25], [6.27, 1.64, 50.71], [2.57, 7.34, 47.68], [6.27, 1.63, 46.15], [2.56, 7.34, 44.61], [6.26, 1.61, 41.53], [2.56, 7.31, 40.0], [6.26, 1.61, 38.47], [2.56, 7.32, 35.37], [6.26, 1.62, 33.86], [2.56, 7.34, 32.32]], "largest_force_eV_per_A": 0.027}, "notes_on_the_results": {"warnings": ["CdSe's bare levels, and so the dipole, are those of its partly filled plane, and may be far from a real surface's. So may the line-up, where the crystals hardly bond."]}, "run_times": ["structure search with the learned potential PET-MAD and D3 (140 atoms): 191 s on 16 vCPUs (AMD EPYC).", "r²SCAN+rVV10 potentials and edges of a bulk crystal in our DFT code, 2 runs (2 to 6 atoms): 5 to 6 s each on 16 vCPUs (Intel Xeon).", "HSE06 band edges of a bulk crystal in our DFT code, 2 runs (2 to 6 atoms): 6 to 11 s each on 16 vCPUs (AMD EPYC, Intel Xeon).", "r²SCAN+rVV10 relaxation of a slab in our DFT code, 6 runs (56 to 140 atoms): 38 to 1,095 s each on 16 vCPUs (AMD EPYC, Intel Xeon).", "r²SCAN+rVV10 single point of a slab in our DFT code, 5 runs (56 to 140 atoms): 66 to 384 s each on 16 vCPUs (AMD EPYC)."]}